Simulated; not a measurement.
{"formula": "AgNb4O9(AsO4)", "space_group": "Cmcm", "property": "orbital make-up of the electronic states", "method": {"name": "r²SCAN, with Löwdin's projections of the states", "program": "our DFT code", "known_error": "In our tests on 61 crystals, our DFT code and VASP agreed within 0.05 eV on a centre and 1 point on a share nine times in ten, but another choice of orbitals often changes a share by 10 to 60% of itself, and typically moves a centre by 0.1 eV, or by 0.3 for an early metal's d and 0.7 for a metal's p."}, "notes": ["Our DFT code projects the states on free atoms' orbitals, made orthogonal by Löwdin's method, and our own script averages over energy, so counts and shares are approximate.", "A shell's centre is the mean energy of the middle 80% of its filled states, over all its element's atoms, and its marks are the means around their 10% and 90% points. Its count includes its share of the bonds, so a formally empty shell has one too.", "What a shell has below the lowest energy that is counted, as in the 2s bands of N, O and F, is left out, so its count can be short.", "Energies are from the valence-band top, and states are counted down to −12 eV, or −17 for As 4s. A shell may have gaps between its marks, so its centre is a mean and needn't be a level. Weight in a distant band can pull a mark far out, and the centre too.", "The shares of the highest filled and the lowest empty state are means over any states that are degenerate with them. Those within 0.3 eV can differ, since a flatter band nearby can outweigh that state.", "The rest of the states lies in shells that aren't named, such as most elements' outer s, or in no orbital, as between the atoms. Most metals' empty p shells aren't projected on, so their neighbours' counts and shares take in part of that weight.", "The remaining notes are on the crystal's structure and ground state.", "r²SCAN puts Cu's and Ag's filled d levels too high, so such a compound's gap is typically 0.8 to 1.5 eV too narrow, and can close."], "values": {"filled_shells": {"Ag 4d": {"electrons_per_atom": 9.9, "centre_eV": -0.92, "lower_mark_eV": -2.6, "upper_mark_eV": -0.1}, "Nb 4d": {"electrons_per_atom": 2.5, "centre_eV": -3.8, "lower_mark_eV": -5.5, "upper_mark_eV": -1.9}, "As 4s": {"electrons_per_atom": 0.5, "centre_eV": -9.37, "lower_mark_eV": -9.6, "upper_mark_eV": -8.4}, "As 4p": {"electrons_per_atom": 1.2, "centre_eV": -5.69, "lower_mark_eV": -6.5, "upper_mark_eV": -3.1}, "O 2p": {"electrons_per_atom": 4.8, "centre_eV": -2.77, "lower_mark_eV": -5.3, "upper_mark_eV": -0.9}}, "shares_within_0.3_eV_of_the_valence_band_top_percent": {"Ag 4d": 59, "O 2p": 36, "Nb 4d": 2, "the rest": 3}, "shares_within_0.3_eV_of_the_conduction_band_bottom_percent": {"Nb 4d": 86, "O 2p": 9, "the rest": 4}, "shares_of_the_highest_filled_state_percent": {"Ag 4d": 60, "O 2p": 35, "Nb 4d": 1, "the rest": 4}, "shares_of_the_lowest_empty_state_percent": {"Nb 4d": 92, "O 2p": 6, "the rest": 1}}, "structure": {"cell": {"a": 10.446, "b": 10.472, "c": 10.043}, "sites": [["Ag", "4c", 0, 0.047, 0.25], ["Nb", "8e", 0.3204, 0, 0], ["Nb", "8g", 0.1727, 0.7689, 0.25], ["As", "4c", 0, 0.3421, 0.25], ["O", "4c", 0, 0.8345, 0.25], ["O", "8f", 0, 0.4331, 0.1104], ["O", "8g", 0.126, 0.2415, 0.25], ["O", "16h", 0.1521, 0.3452, 0.6111], ["O", "16h", 0.216, 0.0813, 0.6166]], "relaxed_in": "r²SCAN", "starting_structure": "a guess, made by putting other elements into another crystal's structure, and relaxing or resizing it with learned potentials"}, "ground_state": {"method": "r²SCAN", "program": "our DFT code", "energy_above_hull_meV_per_atom": 6, "magnetic_order": "none"}, "notes_on_the_results": {"notes": ["The remaining notes are on the crystal's structure and ground state.", "The crystal's relaxation began in space group Cmc2_1 with 38 atoms in the primitive cell, and ended within 0.03 Å of the higher symmetry of space group Cmcm."]}, "run_times": {"this_property": ["Our DFT code, r²SCAN single point with density of states (38 atoms, 48 k-points, 384-point k-mesh for the density of states): 2.7 min on 16 vCPUs (AMD EPYC)."]}}